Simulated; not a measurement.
{"formula": "Cu3GaAl2Se6", "space_group": "C2", "property": "Raman spectrum", "method": {"name": "harmonic modes at Γ, from force constants, Born charges and Raman tensors by perturbation theory in r²SCAN, with Placzek's formula for a powder's areas at 532 nm and 300 K, off resonance", "program": "The DFT code, with our own scripts for the modes, their symmetries and their areas", "known_error": "In our tests on 40 insulators, half of 110 measured Raman lines were met within 1.4%, and nine in ten within 7%; the line of largest area was the one that is measured strongest in 8 of 10 crystals (whose spectra we took from memory), and no efficiency was set against a measured one."}, "notes": ["Strongest means of largest area. Widths aren't calculated, and a narrow line may stand taller.", "Only a few kinds of bond are examined in naming a mode's motion, so it may also stretch others.", "Copper's filled 3d levels lie too high in r²SCAN, which often makes the gap far too narrow, so the electrons' response may be several times too large.", "Stability away from Γ wasn't calculated.", "The remaining notes are on the crystal's structure and ground state.", "r²SCAN puts Cu's and Ag's filled d levels too high, so such a compound's gap is typically 0.6 to 1.1 eV too narrow, and can close."], "caution": "Some of these results are doubtful; see the notes after them.", "structure": {"cell": {"a": 7.919, "b": 11.061, "c": 12.521, "beta": 108.43}, "sites": [["Cu", "2a", 0, 0, 0], ["Cu", "2b", 0, 0.2517, 0.5], ["Cu", "4c", 0.1665, 0.5008, 0.3336], ["Cu", "4c", 0.1666, 0.75, 0.8328], ["Ga", "4c", 0.1668, 0.2505, 0.8337], ["Al", "2a", 0, 0.5005, 0], ["Al", "2b", 0, 0.7507, 0.5], ["Al", "4c", 0.1669, 1.0006, 0.3334], ["Se", "4c", 0.0822, 0.6245, 0.1665], ["Se", "4c", 0.0814, 0.8758, 0.6656], ["Se", "4c", 0.0834, 0.3765, 0.6662], ["Se", "4c", 0.0845, 0.1244, 0.1669], ["Se", "4c", 0.25, 0.3762, 0.0013], ["Se", "4c", 0.2495, 0.626, 0.5011]], "relaxed_in": "r²SCAN", "starting_structure": "a guess, made by putting other elements into another crystal's structure, and relaxing or resizing it with learned potentials"}, "values": {"lines_allowed_by_symmetry": 69, "strongest_line_cm-1": 185, "strongest_line_percent_of_area": 46, "strongest_line_efficiency_1e-9_per_cm_per_sr": 4300, "total_efficiency_1e-9_per_cm_per_sr": 9300, "lines": [{"frequency_cm-1": 48, "symmetry": "A", "area_percent_of_strongest": null, "kinetic_energy_and_motion": "Se 52%, Cu 32%"}, {"frequency_cm-1": 50, "symmetry": "B", "area_percent_of_strongest": "<1", "kinetic_energy_and_motion": "Se 54%, Cu 36%"}, {"frequency_cm-1": 58, "symmetry": "B", "area_percent_of_strongest": "<1", "kinetic_energy_and_motion": "Cu 57%, Se 41%"}, {"frequency_cm-1": 59, "symmetry": "A", "area_percent_of_strongest": "<1", "kinetic_energy_and_motion": "Cu 56%, Se 41%"}, {"frequency_cm-1": 62, "symmetry": "B", "area_percent_of_strongest": "<1", "kinetic_energy_and_motion": "Cu 44%, Se 44%"}, {"frequency_cm-1": 62, "symmetry": "A", "area_percent_of_strongest": "<1", "kinetic_energy_and_motion": "Cu 50%, Se 42%"}, {"frequency_cm-1": 64, "symmetry": "B", "area_percent_of_strongest": 1, "kinetic_energy_and_motion": "Cu 52%, Se 42%"}, {"frequency_cm-1": 65, "symmetry": "A", "area_percent_of_strongest": "<1", "kinetic_energy_and_motion": "Cu 51%, Se 43%"}, {"frequency_cm-1": 65, "symmetry": "B", "area_percent_of_strongest": 2, "kinetic_energy_and_motion": "Cu 56%, Se 38%"}, {"frequency_cm-1": 66, "symmetry": "B", "area_percent_of_strongest": 2, "kinetic_energy_and_motion": "Cu 55%, Se 40%"}, {"frequency_cm-1": 77, "symmetry": "A", "area_percent_of_strongest": "<1", "kinetic_energy_and_motion": "Cu 41%, Se 40%, Ga 17%"}, {"frequency_cm-1": 78, "symmetry": "B", "area_percent_of_strongest": "<1", "kinetic_energy_and_motion": "Se 42%, Cu 37%, Ga 16%"}, {"frequency_cm-1": 79, "symmetry": "A", "area_percent_of_strongest": "<1", "kinetic_energy_and_motion": "Se 52%, Cu 22%, Ga 15%"}, {"frequency_cm-1": 81, "symmetry": "B", "area_percent_of_strongest": "<1", "kinetic_energy_and_motion": "Se 52%, Cu 30%"}, {"frequency_cm-1": 86, "symmetry": "A", "area_percent_of_strongest": "<1", "kinetic_energy_and_motion": "Cu 42%, Se 36%, Ga 16%"}, {"frequency_cm-1": 89, "symmetry": "B", "area_percent_of_strongest": "<1", "kinetic_energy_and_motion": "Se 49%, Cu 32%"}, {"frequency_cm-1": 90, "symmetry": "A", "area_percent_of_strongest": "<1", "kinetic_energy_and_motion": "Se 52%, Cu 25%"}, {"frequency_cm-1": 95, "symmetry": "A", "area_percent_of_strongest": 2, "kinetic_energy_and_motion": "Cu 63%, Se 30%"}, {"frequency_cm-1": 103, "symmetry": "B", "area_percent_of_strongest": 2, "kinetic_energy_and_motion": "Se 43%, Ga 25%, Cu 25%"}, {"frequency_cm-1": 105, "symmetry": "A", "area_percent_of_strongest": "<1", "kinetic_energy_and_motion": "Se 42%, Cu 31%, Ga 19%"}, {"frequency_cm-1": 107, "symmetry": "B", "area_percent_of_strongest": 1, "kinetic_energy_and_motion": "Se 48%, Cu 27%"}, {"frequency_cm-1": 110, "symmetry": "B", "area_percent_of_strongest": "<1", "kinetic_energy_and_motion": "Se 52%, Cu 29%, Al 17%"}, {"frequency_cm-1": 116, "symmetry": "A", "area_percent_of_strongest": "<1", "kinetic_energy_and_motion": "Se 55%, Cu 30%"}, {"frequency_cm-1": 118, "symmetry": "B", "area_percent_of_strongest": "<1", "kinetic_energy_and_motion": "Se 65%, Cu 21%"}, {"frequency_cm-1": 149, "symmetry": "A", "area_percent_of_strongest": "<1", "kinetic_energy_and_motion": "Cu 55%, Se 35%; stretches Cu–Se"}, {"frequency_cm-1": 150, "symmetry": "B", "area_percent_of_strongest": "<1", "kinetic_energy_and_motion": "Cu 51%, Se 41%; stretches Cu–Se"}, {"frequency_cm-1": 157, "symmetry": "B", "area_percent_of_strongest": 3, "kinetic_energy_and_motion": "Cu 50%, Se 37%; stretches Cu–Se"}, {"frequency_cm-1": 157, "symmetry": "A", "area_percent_of_strongest": "<1", "kinetic_energy_and_motion": "Cu 44%, Se 44%; stretches Cu–Se"}, {"frequency_cm-1": 159, "symmetry": "B", "area_percent_of_strongest": 6, "kinetic_energy_and_motion": "Cu 55%, Se 35%; stretches Cu–Se"}, {"frequency_cm-1": 160, "symmetry": "B", "area_percent_of_strongest": 4, "kinetic_energy_and_motion": "Cu 49%, Se 42%; stretches Cu–Se"}, {"frequency_cm-1": 167, "symmetry": "A", "area_percent_of_strongest": 2, "kinetic_energy_and_motion": "Se 55%, Cu 35%; stretches Cu–Se"}, {"frequency_cm-1": 167, "symmetry": "B", "area_percent_of_strongest": "<1", "kinetic_energy_and_motion": "Se 51%, Cu 39%; stretches Cu–Se"}, {"frequency_cm-1": 178, "symmetry": "A", "area_percent_of_strongest": 12, "kinetic_energy_and_motion": "Se 92%; stretches Cu–Se"}, {"frequency_cm-1": 178, "symmetry": "B", "area_percent_of_strongest": "<1", "kinetic_energy_and_motion": "Se 84%, Cu 16%; stretches Cu–Se"}, {"frequency_cm-1": 180, "symmetry": "A", "area_percent_of_strongest": "<1", "kinetic_energy_and_motion": "Se 87%; stretches Cu–Se"}, {"frequency_cm-1": 181, "symmetry": "A", "area_percent_of_strongest": 6, "kinetic_energy_and_motion": "Se 54%, Cu 35%; stretches Cu–Se"}, {"frequency_cm-1": 182, "symmetry": "B", "area_percent_of_strongest": 2, "kinetic_energy_and_motion": "Se 63%, Cu 37%; stretches Cu–Se"}, {"frequency_cm-1": 184, "symmetry": "A", "area_percent_of_strongest": 19, "kinetic_energy_and_motion": "Se 71%, Cu 29%; stretches Cu–Se"}, {"frequency_cm-1": 185, "symmetry": "A", "area_percent_of_strongest": 100, "kinetic_energy_and_motion": "Se 94%"}, {"frequency_cm-1": 187, "symmetry": "B", "area_percent_of_strongest": 1, "kinetic_energy_and_motion": "Se 68%, Cu 32%; stretches Cu–Se"}, {"frequency_cm-1": 189, "symmetry": "A", "area_percent_of_strongest": 2, "kinetic_energy_and_motion": "Se 66%, Cu 33%; stretches Cu–Se"}, {"frequency_cm-1": 190, "symmetry": "B", "area_percent_of_strongest": 7, "kinetic_energy_and_motion": "Se 63%, Cu 36%; stretches Cu–Se"}, {"frequency_cm-1": 190, "symmetry": "B", "area_percent_of_strongest": 8, "kinetic_energy_and_motion": "Se 65%, Cu 34%; stretches Cu–Se"}, {"frequency_cm-1": 192, "symmetry": "A", "area_percent_of_strongest": 9, "kinetic_energy_and_motion": "Se 66%, Cu 32%; stretches Cu–Se"}, {"frequency_cm-1": 194, "symmetry": "B", "area_percent_of_strongest": 3, "kinetic_energy_and_motion": "Se 64%, Cu 32%; stretches Cu–Se"}, {"frequency_cm-1": 194, "symmetry": "A", "area_percent_of_strongest": "<1", "kinetic_energy_and_motion": "Se 67%, Cu 31%; stretches Cu–Se"}, {"frequency_cm-1": 198, "symmetry": "A", "area_percent_of_strongest": 3, "kinetic_energy_and_motion": "Se 88%; stretches Cu–Se"}, {"frequency_cm-1": 199, "symmetry": "B", "area_percent_of_strongest": "<1", "kinetic_energy_and_motion": "Se 85%; stretches Cu–Se"}, {"frequency_cm-1": 205, "symmetry": "B", "area_percent_of_strongest": "<1", "kinetic_energy_and_motion": "Se 95%"}, {"frequency_cm-1": 206, "symmetry": "A", "area_percent_of_strongest": 3, "kinetic_energy_and_motion": "Se 95%"}, {"frequency_cm-1": 210, "symmetry": "A", "area_percent_of_strongest": "<1", "kinetic_energy_and_motion": "Se 98%"}, {"frequency_cm-1": 240, "symmetry": "B", "area_percent_of_strongest": "<1", "kinetic_energy_and_motion": "Se 50%, Ga 49%"}, {"frequency_cm-1": 240, "symmetry": "B", "area_percent_of_strongest": "<1", "kinetic_energy_and_motion": "Ga 52%, Se 48%"}, {"frequency_cm-1": 242, "symmetry": "A", "area_percent_of_strongest": "<1", "kinetic_energy_and_motion": "Ga 54%, Se 46%"}, {"frequency_cm-1": 243, "symmetry": "A", "area_percent_of_strongest": 1, "kinetic_energy_and_motion": "Se 52%, Ga 47%"}, {"frequency_cm-1": 245, "symmetry": "B", "area_percent_of_strongest": "<1", "kinetic_energy_and_motion": "Se 50%, Ga 49%"}, {"frequency_cm-1": 250, "symmetry": "A", "area_percent_of_strongest": "<1", "kinetic_energy_and_motion": "Se 50%, Ga 49%"}, {"frequency_cm-1": 334, "symmetry": "A", "area_percent_of_strongest": "<1", "kinetic_energy_and_motion": "Al 73%, Se 27%; stretches Al–Se"}, {"frequency_cm-1": 337, "symmetry": "B", "area_percent_of_strongest": "<1", "kinetic_energy_and_motion": "Al 75%, Se 25%; stretches Al–Se"}, {"frequency_cm-1": 343, "symmetry": "B", "area_percent_of_strongest": "<1", "kinetic_energy_and_motion": "Al 79%, Se 21%; stretches Al–Se"}, {"frequency_cm-1": 346, "symmetry": "A", "area_percent_of_strongest": "<1", "kinetic_energy_and_motion": "Al 81%, Se 18%; stretches Al–Se"}, {"frequency_cm-1": 347, "symmetry": "B", "area_percent_of_strongest": "<1", "kinetic_energy_and_motion": "Al 82%, Se 18%; stretches Al–Se"}, {"frequency_cm-1": 351, "symmetry": "B", "area_percent_of_strongest": "<1", "kinetic_energy_and_motion": "Al 82%, Se 17%; stretches Al–Se"}, {"frequency_cm-1": 352, "symmetry": "A", "area_percent_of_strongest": "<1", "kinetic_energy_and_motion": "Al 82%, Se 17%; stretches Al–Se"}, {"frequency_cm-1": 354, "symmetry": "B", "area_percent_of_strongest": "<1", "kinetic_energy_and_motion": "Al 83%, Se 17%; stretches Al–Se"}, {"frequency_cm-1": 362, "symmetry": "A", "area_percent_of_strongest": 1, "kinetic_energy_and_motion": "Al 82%, Se 17%; stretches Al–Se"}, {"frequency_cm-1": 363, "symmetry": "B", "area_percent_of_strongest": "<1", "kinetic_energy_and_motion": "Al 84%, Se 15%; stretches Al–Se"}, {"frequency_cm-1": 366, "symmetry": "A", "area_percent_of_strongest": "<1", "kinetic_energy_and_motion": "Al 86%; stretches Al–Se"}, {"frequency_cm-1": 373, "symmetry": "B", "area_percent_of_strongest": "<1", "kinetic_energy_and_motion": "Al 84%, Se 15%; stretches Al–Se"}], "optical_modes_by_where_symmetry_allows_them": {"Raman and infrared": "33A + 36B"}, "mean_electronic_permittivity": 7.7}, "ground_state": {"method": "r²SCAN", "program": "dft", "energy_above_hull_meV_per_atom": 1, "magnetic_order": "none"}, "notes_on_the_results": {"notes": ["Its lines under 50 cm⁻¹ aren't counted among the strongest, in the shares or in the efficiencies. They lie close to the laser's own line, and their areas go nearly as the inverse square of an unsure frequency. As calculated, and in percent of the strongest line above 50 cm⁻¹, the area is under 1 at 48 cm⁻¹.", "In the vibration at 185 cm⁻¹, with the largest move of an atom taken as 0.1 Å, the first-order changes of length include +0.03 to +0.05 Å for Al–Se (2.40 to 2.41 Å long), −0.12 to +0.01 Å for Cu–Se (2.41 to 2.43 Å long) and +0.05 to +0.06 Å for Ga–Se (2.43 Å long).", "For the three strongest lines above 50 cm⁻¹, the sites with at least 15% of the kinetic energy are: Se4 (22%) and Se6 (21%) in the A line at 185 cm⁻¹; Se3 (25%), Se5 (17%) and Se1 (16%) in the A line at 184 cm⁻¹; Se6 (38%), Se1 (17%) and Se3 (16%) in the A line at 178 cm⁻¹. An element's sites are numbered in the structure's order.", "With a least direct gap of only 1.12 eV in r²SCAN, the Raman strengths are rough, and in our test a gap of 1.2 eV gave ZnO the wrong strongest line. They grow fast as a gap narrows, so any error in the gap shows in them, and a laser of 2.33 eV that is near the real gap, or above it, gives other strengths, by resonance.", "Polar modes are given at their transverse frequencies, with only the Raman area that is scattered within about 15 cm⁻¹ of those. Their longitudinal and oblique waves scatter at other frequencies, up to 380 cm⁻¹, and are left out of the lines, the total and the shares."]}, "run_times": {"this_property": ["r²SCAN DFPT Γ-point phonons, permittivity and Born charges with their ground state (24 atoms, 45 k-points, 192-point k-mesh for the density and further k-points of its own for the field's response): 12 min on 16 vCPUs (AMD EPYC).", "r²SCAN DFPT Raman tensors and χ⁽²⁾ with their ground state (24 atoms, 32 k-points, 196-point k-mesh for the density and further k-points of its own for the field's response): 82 min on 16 vCPUs (Intel Xeon).", "Together these used 25 vCPU-hours."]}}